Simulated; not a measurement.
{"formula": "Hf6BP2", "space_group": "P-62m", "property": "Bader charges", "method": {"name": "r²SCAN, with Bader's analysis of the density", "program": "our DFT code", "known_error": "In our tests on over 100 crystals, our DFT code's and VASP's mean charges of an element differed by 0.01 e in the median, and by about 0.3 e at most, in perchlorates, where our DFT code's match a calculation with all the electrons."}, "notes": ["Sites are numbered by element in the order of the structure's list, and are given only where an element's atoms differ by 0.05 e or more.", "A Bader charge is not an oxidation state: in a salt it's usually smaller, and in an alloy it also counts how the atoms share the space.", "Our own script averages the atoms' charges, and gives any maximum of the density on a bond between two like atoms of a non-metal or metalloid to those atoms.", "Electrons between the atoms, as in an electride, count as an atom's unless the density has a maximum there.", "The values leave out spin–orbit coupling."], "values": {"mean_charges_e": {"Hf": 0.98, "B": -1.93, "P": -1.98}, "charges_of_unlike_sites_e": {"Hf1": 1.01, "Hf2": 0.95}, "mean_basin_volumes_Å3": {"Hf": 16.0, "B": 15.0, "P": 21.7}}, "structure": {"cell": {"a": 7.067, "c": 3.562}, "sites": [["Hf", "3f", 0.4089, 0, 0], ["Hf", "3g", 0.7575, 0, 0.5], ["B", "1a", 0, 0, 0], ["P", "2d", "1/3", "2/3", 0.5]], "relaxed_in": "r²SCAN", "starting_structure": "a guess, made by putting other elements into a structure that a learned potential had relaxed, and scaling its cell"}, "ground_state": {"method": "r²SCAN", "program": "our DFT code", "energy_above_hull_meV_per_atom": 34, "magnetic_order": "none"}, "run_times": {"this_property": ["Our DFT code, r²SCAN single point with Bader charges (9 atoms, 686 k-points): 60 s on 4 vCPUs (Intel Xeon)."]}}